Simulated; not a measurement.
{"formula": "CeAl4C4", "space_group": "I4/m", "property": "effective masses", "method": {"name": "r²SCAN without spin–orbit coupling or phonons, as the bare bands' conductivity masses, averaged over each edge's carriers at 300 K", "program": "The DFT code and BoltzTraP2 26.3.1"}, "notes": ["A carrier's mass is the harmonic mean over directions.", "The distance to the next band is the least at one k-point, among the states within 0.1 eV of the edge.", "Spin–orbit coupling splits a degenerate valence top, and can make the holes' density-of-states mass lighter.", "Coordinates of k are in the reciprocal axes of the conventional cell.", "The remaining notes are on the crystal's structure and ground state.", "r²SCAN leaves the 4f electron of trivalent Ce at the Fermi level, which can make an insulator a metal. A partly filled 4f shell has several states in r²SCAN, and a calculation can end in one that is up to 0.1 eV per atom above the lowest."], "caution": "Some of these results are doubtful; see the notes after them.", "structure": {"cell": {"a": 8.178, "c": 3.315}, "sites": [["Ce", "2a", 0, 0, 0], ["Al", "8h", 0.1807, 0.358, 0], ["C", "8h", 0.2479, 0.589, 0]], "relaxed_in": "r²SCAN", "starting_structure": "a guess, made by putting other elements into another crystal's structure, and relaxing or resizing it with learned potentials"}, "values": {"electron_mass_mₑ": 4.1, "electron_masses_by_direction_mₑ": {"in the ab plane": 3.7, "along c": 5.2}, "electron_density_of_states_mass_mₑ": 6.8, "effective_density_of_conduction_states_at_300_K_per_cm3": 4.4e+20, "conduction_bottom_at": "near k = (0.6, 0.01, 0)", "distance_to_the_next_conduction_band_eV": 0.1, "hole_mass_mₑ": 1.4, "hole_masses_by_direction_mₑ": {"in the ab plane": 1.1, "along c": 4.9}, "hole_density_of_states_mass_mₑ": 5.3, "effective_density_of_valence_states_at_300_K_per_cm3": 3.1e+20, "valence_top_at": "Γ", "distance_to_the_next_valence_band_eV": 0.0}, "ground_state": {"method": "r²SCAN", "program": "dft", "energy_above_hull_meV_per_atom": 20, "magnetic_order": "none"}, "notes_on_the_results": {"notes": ["Two bands meet at the valence top, to within 5 meV.", "The conduction band may be cerium's 4f, which r²SCAN misplaces.", "The remaining notes are on the crystal's structure and ground state.", "At its size, the gap in r²SCAN is typically 20 to 40% too narrow, by our tests, and can be under half the real one."], "on_the_method": {"known_error": "We have no test on bands as narrow as its electrons', whose masses depend strongly on the functional, and whose real carriers often hop as small polarons."}}, "run_times": {"this_property": ["r²SCAN single point with band energies, 2 runs (9 atoms, 192 k-points): 9 s (bands at 96 k-points) and 9 s (bands at 2 k-points) on 4 vCPUs (Intel Xeon).", "r²SCAN single point with band energies, 4 runs (9 atoms, 192 k-points): from 6 s to 8 s (both of those: bands at 320 k-points) on 16 vCPUs, summing to 29 s.", "BoltzTraP2, band interpolation and Boltzmann transport (9 atoms, 10 bands, 613 irreducible k-points): 13 s on 4 vCPUs (AMD EPYC).", "Together these used 9.8 vCPU-minutes."]}}